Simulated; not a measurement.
{"formula": "Y3AuC", "space_group": "Pnma", "property": "Bader charges", "method": {"name": "r²SCAN, with Bader's analysis of the density", "program": "our DFT code", "known_error": "In our tests on over 100 crystals, our DFT code's and VASP's mean charges of an element differed by 0.01 e in the median, and by about 0.3 e at most, in perchlorates, where our DFT code's match a calculation with all the electrons."}, "notes": ["A Bader charge is not an oxidation state: in a salt it's usually smaller, and in an alloy it also counts how the atoms share the space.", "Our own script averages the atoms' charges, and gives any maximum of the density on a bond between two like atoms of a non-metal or metalloid to those atoms.", "Electrons between the atoms, as in an electride, count as an atom's unless the density has a maximum there.", "The values leave out spin–orbit coupling."], "values": {"mean_charges_e": {"Y": 1.65, "Au": -2.57, "C": -2.38}, "mean_basin_volumes_Å3": {"Y": 16.9, "Au": 41.7, "C": 20.6}}, "structure": {"cell": {"a": 6.989, "b": 9.579, "c": 6.747}, "sites": [["Y", "4c", 0.0184, 0.25, 0.0904], ["Y", "8d", 0.2109, 0.0463, 0.7066], ["Au", "4c", 0.4465, 0.25, 0.9805], ["C", "4a", 0, 0, 0]], "relaxed_in": "r²SCAN", "starting_structure": "a guess, made by putting other elements into another crystal's structure, and relaxing or resizing it with learned potentials"}, "ground_state": {"method": "r²SCAN", "program": "our DFT code", "energy_above_hull_meV_per_atom": 0, "magnetic_order": "none"}, "run_times": {"this_property": ["Our DFT code, r²SCAN single point with Bader charges (20 atoms, 200 k-points): 22 s on 16 vCPUs (AMD EPYC)."]}}